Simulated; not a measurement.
{"formula": "Mn2Co4GaSi", "space_group": "R-3m", "property": "magnetic ground state among collinear orders", "method": {"name": "r²SCAN", "program": "dft", "known_error": "On metals of V to Ni other than oxides and halides in our tests, it told rightly whether a magnet has a net moment or is an antiferromagnet in 82 of 96, made strong magnets' net moments 14% too large on average, and gave moments to 13 of 22 that have no magnetic order. Its competing phases and elements may have used one too. Put on one zero, their energies agreed within 0.13 meV per atom in nine of ten, but about one magnetic run in fifty ended in another state."}, "notes": ["The moments are spins alone, and a site's is that within a sphere whose radius is about 0.4 of its atom's shortest bond.", "A label such as Co1 counts that element's sites, in the structure's order.", "The polarisation is averaged over about 0.1 eV.", "Moments that are too large can reverse the polarisation's sign, as they do in iron.", "In our tests r²SCAN made most magnetic metals' net moments too large, a few by over half. A weak moment can be several times too large, and even a large one may not be real."], "caution": "Some of these results are doubtful; see the notes after them.", "structure": {"cell": {"a": 3.977, "c": 19.493}, "sites": [["Mn", "6c", 0, 0, 0.2506], ["Co", "6c", 0, 0, 0.1276], ["Co", "6c", 0, 0, 0.3781], ["Ga", "3a", 0, 0, 0], ["Si", "3b", 0, 0, 0.5]], "relaxed_in": "r²SCAN", "starting_structure": "a guess, made by putting other elements into another crystal's structure, and relaxing or resizing it with learned potentials"}, "values": {"magnetic_order": "ferromagnetic", "kind_of_order_is_decided_in_this_method": true, "net_moment_μB_per_formula_unit": 9.12, "magnetisation_T": 1.19, "site_moments_μB": {"Mn": 2.97, "Co1": 0.91, "Co2": 0.97, "Ga": -0.07, "Si": -0.07}, "spin_polarisation_at_fermi_level_percent": 70, "list_of_orders": [{"order": "parallel spins", "energy_meV_per_magnetic_atom": 0}, {"order": "spins opposed in all of the Co1–Mn pairs at 2.40 Å, none of the Co2–Mn pairs at 2.41 Å, none of the Co1–Mn pairs at 2.46 Å and none of the Co2–Mn pairs at 2.48 Å", "energy_meV_per_magnetic_atom": 49}, {"order": "spins opposed in none of the Co1–Mn pairs at 2.40 Å, none of the Co2–Mn pairs at 2.41 Å, none of the Co1–Mn pairs at 2.46 Å and all of the Co2–Mn pairs at 2.48 Å", "energy_meV_per_magnetic_atom": 67}]}, "ground_state": {"method": "r²SCAN", "program": "dft", "energy_above_hull_meV_per_atom": 0}, "notes_on_the_results": {"notes": ["By their coarse meshes of k-points, the list's energies can be several meV off.", "This is the lowest state found from 33 collinear starts. The list's distances and energies, per Mn or Co atom, are from rougher runs with fewer k-points, on the structure relaxed from parallel spins. With the two compared states relaxed and with the full k-points, the best other state of short period (spins opposed in none of the Co1–Mn pairs at 2.40 Å, 1/3 of Co2–Mn at 2.41 Å, 1/3 of Co1–Mn at 2.46 Å and none of Co2–Mn at 2.48 Å) lies 108 meV per Mn or Co atom higher. An order that turns over less often, as with two layers up and two down, or unevenly, as with one spin in four, lies closer to parallel spins, at +40 meV per Mn or Co atom with the full k-points, but isn't counted as the best other state. At least one more order whose period is longer than the shortest in its direction lies closer too, and isn't counted either. The list leaves out further states, from +119 up.", "It isn't a half-metal: the minority spin has a gap of 1.28 eV, but the Fermi level lies 0.22 eV below it."]}}